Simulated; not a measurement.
{"property": "how strain changes a point defect's energies", "host": "β-Si3N4", "formula": "Si3N4", "defect": "C on a site of Si paired with a vacancy of Si", "symbol": "C_Si–v_Si", "method": "Plane-wave PAW DFT, in a supercell of 168 sites with one k-point away from Γ, Gaussian smearing of 0.01 eV and no symmetry, at 0 K and without vibrations, dispersion or spin–orbit coupling. Each charge starts from its own lowest site, structure and spin, which a search of many sites, rebonded shapes and random moves had found in r²SCAN and HSE06, without strain and with an older build. HSE06 relaxed the atoms to 0.005 eV/Å without strain, and to 0.01 at each strain of the series. DD-r²SCAN and r²SCAN each moved the atoms again, without strain. Each method has its own lattice and elastic constants, and its cutoff's middle is 510 eV in HSE06, 570 eV in DD-r²SCAN and 570 eV in r²SCAN. DD-r²SCAN is a dielectric-dependent global hybrid on r²SCAN, whose 24.8% of exact exchange is the inverse of r²SCAN's optical permittivity. Each relaxed cell was searched for lower electronic states, with an open shell's net spin held. A strained one starts from the unstrained structure and magnetic order, so another form may come lower under strain. Dipoles come from the stress less the perfect supercell's, averaged over the defect's own symmetry.", "known_error": "Against measurements, and as a share of their mean size, HSE06 missed the volumes of 12 dopants in Si, Ge, GaAs and diamond by 20% on average, the pressure shifts of 16 levels in Si, Ge, GaAs and InP by 19%, and the traceless dipoles of 6 defects in Si and diamond by 26%, with every clear sign right. Most of those levels' shifts are largely the band's own. No other host was checked, and so no oxide or nitride.", "definitions": "Strain and stress are positive in tension. The conventional cell's a lies along x and its b in the plane of x and y, and tensors are listed as xx, yy, zz, yz, xz and xy. The elastic dipole is minus the formation energy's slope in the strain, with the atoms' chemical potentials fixed. The relaxation volume is that energy's slope in the pressure, where 1 Å³ is 6.24 meV/GPa. It's the crystal's change of volume at a fixed number of sites. An atom's listed neighbours are only its nearest, and may leave out bonds that are over about a tenth longer. So these volumes and the series leave out the new site that a vacancy's atom may take elsewhere, which its formation volume and enthalpy would include. Under biaxial strain the crystal is a film on the named plane with a free face, and under uniaxial stress a bar along the named direction with free sides, both by linear elasticity. Slopes are for the printed orientation under each equivalent plane or direction. The series takes at each sign the one that lowers the energy most, as if the defect could turn. The values hold only for the printed form and its copies under the host's symmetry. Any form on an unlike site or along an unlike bond wasn't strained, though it can lie close in energy and have slopes of the other sign.", "notes": ["At the charge 0: Another spin lay close in the search, so the spin is uncertain.", "By the search it can also take the charge -6, -4, -2, -1, +1 and +2, at which it wasn't strained.", "All the methods share a supercell and k-point that needn't have the host's symmetry. Where an unpaired electron has nearly equal orbitals to choose from, that can pick one or turn the dipole."], "host_crystal": {"space_group": "P6_3/m", "a_b_c_Å": {"HSE06": [7.598, 7.598, 2.903], "DD-r²SCAN": [7.566, 7.566, 2.892], "r²SCAN": [7.605, 7.605, 2.906]}, "volume_per_atom_Å3": {"HSE06": 10.36, "DD-r²SCAN": 10.24, "r²SCAN": 10.4}, "bulk_modulus_GPa": {"HSE06": 257, "DD-r²SCAN": 269, "r²SCAN": 254}, "elastic_constants_in_HSE06_GPa": {"C11": 439, "C12": 199, "C13": 116, "C33": 571, "C44": 109, "C66": 120}, "band_gap_eV": {"HSE06": 5.78, "DD-r²SCAN": 7.01, "r²SCAN": 4.99}, "gap_under_pressure_meV_per_GPa": {"HSE06": 13.8, "DD-r²SCAN": 14.1, "r²SCAN": 14.4}}, "states": [{"charge": 0, "net_spin_μB": 2, "structure_in_HSE06": {"point_group_within_0.04_Å": "1", "in_words": "One C has 3 N at 1.28 to 1.43 Å, and lies 0.78 Å from a site of Si, which in the perfect crystal has 4 neighbours at a mean 1.73 Å. One N lies between the sites, with 1 N at 1.37 Å and 2 Si at 1.84 to 1.85 Å. A second has the same distances. A site of Si, which in the perfect crystal has 4 neighbours at a mean 1.73 Å, is empty, with 2 N at 1.78 to 1.81 Å and 1 N at 2.15 Å from its middle. A site of N, which in the perfect crystal has 3 neighbours at a mean 1.73 Å, is empty, with 2 Si at 1.83 to 1.88 Å from its middle. A site of N, which in the perfect crystal has 3 neighbours at a mean 1.73 Å, is empty, with 2 Si at 1.85 to 1.89 Å and 1 C at 2.50 Å from its middle. The host's other largest moves are N by 0.61 Å and N by 0.33 Å. The largest moments, in μB, are 0.67 on N, 0.42 on N and 0.37 on N.", "nearest_atoms_Å": ["N 0.77 -0.54 -0.70", "C -1.58 1.07 1.52", "N 0.77 -0.55 0.67", "N -1.38 1.65 0.40", "N -2.27 -0.17 1.52", "N -1.19 1.62 2.78", "N -0.89 1.67 -2.95", "N -2.25 -0.52 -1.48", "Si 0.27 -2.16 -1.40", "Si 0.29 -2.18 1.36", "Si 2.21 0.40 -1.40", "Si 2.21 0.39 1.35", "N 3.17 0.07 -0.02"]}, "Bader_charges_and_volumes_in_HSE06": "C +1.54 e and 5.0 Å³; N -1.19 e and 12.9 Å³; N -1.24 e and 12.5 Å³; the perfect host's N -2.39 e and 15.7 Å³; the perfect host's Si +3.19 e and 3.2 Å³", "elastic_dipole_eV": {"HSE06": [2.6, 1.3, -12.3, 2.3, -2.8, -12.8], "DD-r²SCAN": [2.2, 1.5, -13.0, 2.3, -2.9, -13.1], "r²SCAN": [2.2, 0.7, -13.2, 2.3, -2.5, -12.4]}, "relaxation_volume_Å3": {"HSE06": -1.5, "DD-r²SCAN": -1.6, "r²SCAN": -1.9}, "slopes_of_the_formation_energy": {"meV_per_%_of_biaxial_strain": {"(0 0 1)": {"HSE06": -90, "DD-r²SCAN": -90, "r²SCAN": -81}}, "meV_per_%_of_strain_under_uniaxial_stress": {"[1 0 0]": {"HSE06": -35, "DD-r²SCAN": -31, "r²SCAN": -34}, "[1 1 0]": {"HSE06": 137, "DD-r²SCAN": 138, "r²SCAN": 135}, "[0 1 0]": {"HSE06": -179, "DD-r²SCAN": -185, "r²SCAN": -171}}}}], "agreement_of_the_methods": "Each of the defect's volumes and slopes has 3 methods. Of the 5 that aren't close to zero, they agree on every sign, and their range is a median 10% of the largest size.", "series_in_HSE06": {"hydrostatic_pressure": {"volume_change_%": [-1.5, 0.0, 1.5], "pressure_GPa": [3.96, 0.0, -3.74], "band_gap_eV": [5.837, 5.784, 5.731], "charge_0": {"change_in_formation_energy_meV": [-59, 0, 15], "mean_distance_from_C_to_its_2_nearest_N_Å": [1.344, 1.348, 1.352], "mean_distance_from_an_empty_site_of_Si_to_its_neighbours_less_any_that_has_left_its_site_Å": [1.877, 1.911, 1.945]}}, "biaxial_strain_on_(0 0 1)": {"strain_%": [-2.0, -1.0, 0.0, 1.0, 2.0], "stress_GPa": [-12.24, -6.02, 0.0, 5.8, 11.34], "volume_change_per_unit_strain": 1.59, "band_gap_eV": [5.433, 5.61, 5.784, 5.918, 5.763], "charge_0": {"change_in_formation_energy_meV": [-33, 38, 0, -140, -376], "mean_distance_from_C_to_its_2_nearest_N_Å": [1.338, 1.342, 1.348, 1.354, 1.36], "mean_distance_from_an_empty_site_of_Si_to_its_neighbours_less_any_that_has_left_its_site_Å": [1.859, 1.884, 1.911, 1.939, 1.968]}}, "uniaxial_stress_along_[1 0 0]_unless_another_is_named": {"strain_%": [-1.0, 0.0, 1.0], "stress_GPa": [-3.38, 0.0, 3.43], "volume_change_per_unit_strain": 0.46, "band_gap_eV": [5.732, 5.784, 5.831], "charge_0": {"direction": ["[1 1 0]", null, "[0 1 0]"], "change_in_formation_energy_meV": [-145, 0, -193], "mean_distance_from_C_to_its_2_nearest_N_Å": [1.343, 1.348, 1.348], "mean_distance_from_an_empty_site_of_Si_to_its_neighbours_less_any_that_has_left_its_site_Å": [1.9, 1.911, 1.922]}}}, "run_times": ["HSE06 relaxation and search for lower states of the perfect supercell, in the DFT code (168 atoms): 25 s on one H200.", "HSE06 relaxation and search for lower states, in the DFT code (167 atoms): 29 s on one H100.", "HSE06 relaxations and searches for lower states under strain of the perfect supercell, in the DFT code, 3 runs (168 atoms): 36 to 72 s each on one H200.", "HSE06 relaxations and searches for lower states under strain of the perfect supercell, in the DFT code (168 atoms): 38 s on one H100.", "HSE06 relaxations and searches for lower states under strain, in the DFT code (167 atoms): 207 s on one H100.", "DD-r²SCAN relaxation and search for lower states of the perfect supercell, in the DFT code (168 atoms): 33 s on one H100.", "DD-r²SCAN relaxation and search for lower states, in the DFT code (167 atoms): 40 s on one H100.", "r²SCAN relaxation and search for lower states of the perfect supercell, in the DFT code (168 atoms): 95 s on 8 vCPUs (AMD EPYC).", "r²SCAN relaxation and search for lower states, in the DFT code (167 atoms): 295 s on 8 vCPUs (AMD EPYC 9755)."]}